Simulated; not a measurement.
{"property": "how strain changes a point defect's energies", "host": "silicon", "formula": "Si", "defect": "C on a site of Si paired with S on a site of Si", "symbol": "C_Si–S_Si", "method": "Plane-wave PAW DFT, in a supercell of 256 sites with one k-point away from Γ, Gaussian smearing of 0.01 eV and no symmetry, at 0 K and without vibrations, dispersion or spin–orbit coupling. Each charge starts from its own lowest site, structure and spin, which a search of many sites, rebonded shapes and random moves had found in r²SCAN and HSE06, without strain and with an older build. HSE06 relaxed the atoms to 0.005 eV/Å without strain, and to 0.01 at each strain of the series. DD-r²SCAN and r²SCAN each moved the atoms again, without strain. Each method has its own lattice and elastic constants, and its cutoff's middle is 390 eV in HSE06, 450 eV in DD-r²SCAN and 450 eV in r²SCAN. DD-r²SCAN is a dielectric-dependent global hybrid on r²SCAN, whose 8.5% of exact exchange is the inverse of r²SCAN's optical permittivity. G₀W₀ gives only the slope of the host's gap, on r²SCAN's orbitals and lattice and among 6×6×6 k-points, and warned that its gap or screening isn't converged. Each relaxed cell was searched for lower electronic states, with an open shell's net spin held. A strained one starts from the unstrained structure and magnetic order, so another form may come lower under strain. Dipoles come from the stress less the perfect supercell's, averaged over the defect's own symmetry. Charged formation energies have Kumagai and Oba's correction, with r²SCAN's static permittivity and its slope in the strain. Their dipoles take the band edge's own slope, in place of the program's estimated offset.", "known_error": "Against measurements, and as a share of their mean size, HSE06 missed the volumes of 12 dopants in Si, Ge, GaAs and diamond by 20% on average, the pressure shifts of 16 levels in Si, Ge, GaAs and InP by 19%, and the traceless dipoles of 6 defects in Si and diamond by 26%, with every clear sign right. Most of those levels' shifts are largely the band's own. No other host was checked, and so no oxide or nitride.", "definitions": "Strain and stress are positive in tension. The conventional cell's a lies along x and its b in the plane of x and y, and tensors are listed as xx, yy, zz, yz, xz and xy. The elastic dipole is minus the formation energy's slope in the strain, with the atoms' chemical potentials fixed. The relaxation volume is that energy's slope in the pressure, where 1 Å³ is 6.24 meV/GPa. It's the crystal's change of volume at a fixed number of sites. An atom's listed neighbours are only its nearest, and may leave out bonds that are over about a tenth longer. A charged defect's values depend on where its electrons go, and have the Fermi level tied to the valence band's top unless they name the conduction band. Where a strain splits either edge, dipoles and slopes take its mean, while the series takes the highest valence state and the lowest conduction one. Under biaxial strain the crystal is a film on the named plane with a free face, and under uniaxial stress a bar along the named direction with free sides, both by linear elasticity. Slopes are for the printed orientation under each equivalent plane or direction. The series takes at each sign the one that lowers the energy most, as if the defect could turn. Each charge is oriented and turned by itself, so the difference of two charges' printed slopes needn't be a level's.", "notes": [], "host_crystal": {"space_group": "Fd-3m", "a_b_c_Å": {"HSE06": [5.439, 5.439, 5.439], "DD-r²SCAN": [5.438, 5.438, 5.438], "r²SCAN": [5.444, 5.444, 5.444]}, "volume_per_atom_Å3": {"HSE06": 20.11, "DD-r²SCAN": 20.1, "r²SCAN": 20.17}, "bulk_modulus_GPa": {"HSE06": 98, "DD-r²SCAN": 99, "r²SCAN": 97}, "elastic_constants_in_HSE06_GPa": {"C11": 169, "C12": 63, "C44": 81}, "band_gap_eV": {"HSE06": 1.14, "DD-r²SCAN": 1.13, "r²SCAN": 0.77}, "gap_under_pressure_meV_per_GPa": {"HSE06": -17.8, "DD-r²SCAN": -17.0, "r²SCAN": -17.7, "G₀W₀": -15.4}, "dipole_to_add_per_unit_charge_for_the_conduction_band_in_HSE06_eV": [-1.7, -1.7, -1.7, 0.0, 0.0, 0.0]}, "states": [{"charge": 1, "net_spin_μB": 1, "structure_in_HSE06": {"point_group_within_0.04_Å": "3m", "in_words": "One S has 3 Si at 2.30 Å, and lies 0.22 Å from a site of Si, which in the perfect crystal has 4 neighbours at a mean 2.35 Å. One C has 3 Si at 1.91 Å, and lies 0.63 Å from a site of Si, which in the perfect crystal has 4 neighbours at a mean 2.35 Å. The host's other largest moves are Si by 0.33 Å, Si by 0.33 Å and Si by 0.33 Å. The largest moments, in μB, are 0.49 on C.", "nearest_atoms_Å": ["C -0.92 0.92 0.92", "S 0.92 -0.92 -0.92", "Si 0.51 1.81 1.81", "Si -1.81 1.81 -0.51", "Si -1.81 -0.51 1.81", "Si -0.49 -2.21 -2.21", "Si 2.21 0.49 -2.21", "Si 2.21 -2.21 0.49"]}, "Bader_charges_and_volumes_in_HSE06": "S -1.33 e and 27.7 Å³; C -2.18 e and 20.2 Å³", "elastic_dipole_eV": {"HSE06": [-10.2, -10.2, -10.2, 6.7, -6.7, -6.7], "DD-r²SCAN": [-10.2, -10.2, -10.2, 6.7, -6.7, -6.7], "r²SCAN": [-10.0, -10.0, -10.0, 6.5, -6.5, -6.5]}, "relaxation_volume_Å3": {"HSE06": -16.6, "DD-r²SCAN": -16.5, "r²SCAN": -16.5}, "relaxation_volume_with_the_Fermi_level_at_the_conduction_band_Å3": {"HSE06": -19.4, "DD-r²SCAN": -19.2, "r²SCAN": -19.3}, "slopes_of_the_formation_energy": {"meV_per_%_of_biaxial_strain": {"(0 0 1), (0 1 0), (1 0 0)": {"HSE06": 128, "DD-r²SCAN": 129, "r²SCAN": 126}}, "meV_per_%_of_strain_under_uniaxial_stress": {"[1 1 0], [1 0 1], [0 1 -1]": {"HSE06": 131, "DD-r²SCAN": 131, "r²SCAN": 128}, "[1 -1 0], [1 0 -1], [0 1 1]": {"HSE06": -12, "DD-r²SCAN": -11, "r²SCAN": -10}}}}, {"charge": 0, "net_spin_μB": 0, "structure_in_HSE06": {"point_group_within_0.04_Å": "3m", "in_words": "One S has 3 Si at 2.29 Å, and lies 0.25 Å from a site of Si, which in the perfect crystal has 4 neighbours at a mean 2.35 Å. One C has 3 Si at 1.85 Å, and lies 0.62 Å from a site of Si, which in the perfect crystal has 4 neighbours at a mean 2.35 Å. The host's other largest moves are Si by 0.38 Å, Si by 0.38 Å and Si by 0.38 Å.", "nearest_atoms_Å": ["C -0.93 0.93 0.93", "S 0.93 -0.93 -0.93", "Si 0.45 1.81 1.81", "Si -1.81 1.81 -0.45", "Si -1.81 -0.45 1.81", "Si -0.50 -2.20 -2.20", "Si 2.20 0.50 -2.20", "Si 2.20 -2.20 0.50"]}, "Bader_charges_and_volumes_in_HSE06": "S -1.34 e and 27.4 Å³; C -2.54 e and 21.2 Å³", "elastic_dipole_eV": {"HSE06": [-11.5, -11.5, -11.5, 7.5, -7.5, -7.5], "DD-r²SCAN": [-11.5, -11.5, -11.5, 7.5, -7.5, -7.5], "r²SCAN": [-11.2, -11.2, -11.2, 7.3, -7.3, -7.3]}, "relaxation_volume_Å3": {"HSE06": -18.7, "DD-r²SCAN": -18.6, "r²SCAN": -18.6}, "slopes_of_the_formation_energy": {"meV_per_%_of_biaxial_strain": {"(0 0 1), (0 1 0), (1 0 0)": {"HSE06": 144, "DD-r²SCAN": 145, "r²SCAN": 142}}, "meV_per_%_of_strain_under_uniaxial_stress": {"[1 1 0], [1 0 1], [0 1 -1]": {"HSE06": 147, "DD-r²SCAN": 148, "r²SCAN": 145}, "[1 -1 0], [1 0 -1], [0 1 1]": {"HSE06": -13, "DD-r²SCAN": -12, "r²SCAN": -11}}}}], "levels": [{"transition": "(+1/0)", "above_the_valence_band_eV": {"HSE06": 0.41, "DD-r²SCAN": 0.41, "r²SCAN": 0.19}, "growth_of_its_distance_from_the_valence_band_meV_per_GPa": {"HSE06": -13, "DD-r²SCAN": -13, "r²SCAN": -13}, "growth_of_its_distance_from_the_conduction_band_meV_per_GPa": {"HSE06": -4, "DD-r²SCAN": -4, "r²SCAN": -5}}], "agreement_of_the_methods": "Each of the defect's volumes and slopes has 3 methods. Of the 11 that aren't close to zero, they agree on every sign, and their range is a median 2% of the largest size. They agree on the order of the charges' volumes.", "series_in_HSE06": {"hydrostatic_pressure": {"volume_change_%": [-1.5, 0.0, 1.5], "pressure_GPa": [1.52, 0.0, -1.42], "band_gap_eV": [1.109, 1.136, 1.162], "charge_+1": {"change_in_formation_energy_meV": [-156, 0, 147], "the_same_at_the_conduction_band_meV": [-183, 0, 173], "mean_distance_from_S_to_its_3_nearest_Si_Å": [2.292, 2.303, 2.314], "mean_distance_from_C_to_its_3_nearest_Si_Å": [1.899, 1.908, 1.917]}, "charge_0": {"change_in_formation_energy_meV": [-177, 0, 167], "mean_distance_from_S_to_its_3_nearest_Si_Å": [2.282, 2.294, 2.303], "mean_distance_from_C_to_its_3_nearest_Si_Å": [1.849, 1.855, 1.862]}, "(+1/0)_above_the_valence_band_eV": [0.386, 0.407, 0.427]}, "biaxial_strain_on_(0 0 1)_unless_another_is_named": {"strain_%": [-2.0, -1.0, 0.0, 1.0, 2.0], "stress_GPa": [-3.92, -1.9, 0.0, 1.8, 3.49], "volume_change_per_unit_strain": 1.26, "band_gap_eV": [0.89, 1.015, 1.136, 0.965, 0.799], "rise_of_the_valence_top_beyond_its_mean_slope_meV": [97, 46, 0, 86, 169], "what_spin–orbit_coupling_would_add_to_that_rise_meV": [0, 0, 0, -14, -16], "charge_+1": {"change_in_formation_energy_meV": [-194, -90, 0, 205, 391], "the_same_at_the_conduction_band_meV": [-440, -211, 0, 34, 54], "mean_distance_from_S_to_its_3_nearest_Si_Å": [2.285, 2.294, 2.303, 2.312, 2.322], "mean_distance_from_C_to_its_3_nearest_Si_Å": [1.893, 1.9, 1.908, 1.915, 1.922]}, "charge_0": {"change_in_formation_energy_meV": [-326, -154, 0, 135, 253], "mean_distance_from_S_to_its_3_nearest_Si_Å": [2.276, 2.284, 2.294, 2.303, 2.313], "mean_distance_from_C_to_its_3_nearest_Si_Å": [1.844, 1.85, 1.855, 1.861, 1.867]}, "(+1/0)_above_the_valence_band_eV": [0.274, 0.344, 0.407, 0.337, 0.269]}, "uniaxial_stress_along_[1 1 0]_unless_another_is_named": {"strain_%": [-1.0, 0.0, 1.0], "stress_GPa": [-1.76, 0.0, 1.7], "volume_change_per_unit_strain": 0.59, "band_gap_eV": [1.027, 1.136, 1.048], "rise_of_the_valence_top_beyond_its_mean_slope_meV": [74, 0, 40], "what_spin–orbit_coupling_would_add_to_that_rise_meV": [-13, 0, -5], "charge_+1": {"direction": ["[1 1 0]", null, "[1 -1 0]"], "change_in_formation_energy_meV": [-59, 0, 23], "the_same_at_the_conduction_band_meV": [-168, 0, -65], "mean_distance_from_S_to_its_3_nearest_Si_Å": [2.296, 2.303, 2.305], "mean_distance_from_C_to_its_3_nearest_Si_Å": [1.903, 1.908, 1.91]}, "charge_0": {"direction": ["[1 1 0]", null, "[1 -1 0]"], "change_in_formation_energy_meV": [-150, 0, -18], "mean_distance_from_S_to_its_3_nearest_Si_Å": [2.287, 2.294, 2.296], "mean_distance_from_C_to_its_3_nearest_Si_Å": [1.851, 1.855, 1.857]}, "(+1/0)_above_the_valence_band_eV": [0.316, 0.407, 0.367]}}, "run_times": ["HSE06 relaxation and search for lower states of the perfect supercell, in the DFT code (256 atoms): 30 s on one H200.", "HSE06 relaxation and search for lower states, in the DFT code, 2 runs (256 atoms): 38 to 40 s each on one H100.", "HSE06 relaxations and searches for lower states under strain of the perfect supercell, in the DFT code, 2 runs (256 atoms): 59 to 105 s each on one H100.", "HSE06 relaxations and searches for lower states under strain of the perfect supercell, in the DFT code, 2 runs (256 atoms): 61 to 65 s each on one H200.", "HSE06 relaxations and searches for lower states under strain, in the DFT code, 2 runs (256 atoms): 266 to 275 s each on one H100.", "DD-r²SCAN relaxation and search for lower states of the perfect supercell, in the DFT code (256 atoms): 47 s on one H200.", "DD-r²SCAN relaxation and search for lower states, in the DFT code, 2 runs (256 atoms): 54 to 57 s each on one H100.", "r²SCAN relaxation and search for lower states of the perfect supercell, in the DFT code (256 atoms): 158 s on 16 vCPUs (AMD EPYC).", "r²SCAN relaxation and search for lower states, in the DFT code, 2 runs (256 atoms): 210 to 423 s each on 16 vCPUs (AMD EPYC, Intel Xeon)."]}